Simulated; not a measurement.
{"formula": "Lu(NH3)Br3", "space_group": "P-1", "property": "orbital make-up of the electronic states", "method": {"name": "r²SCAN+rVV10, with Löwdin's projections of the states", "program": "our DFT code", "known_error": "In our tests on 61 crystals, our DFT code and VASP agreed within 0.05 eV on a centre and 1 point on a share nine times in ten, but another choice of orbitals often changes a share by 10 to 60% of itself, and typically moves a centre by 0.1 eV, or by 0.3 for an early metal's d and 0.7 for a metal's p."}, "notes": ["Our DFT code projects the states on free atoms' orbitals, made orthogonal by Löwdin's method, and our own script averages over energy, so counts and shares are approximate.", "A shell's centre is the mean energy of the middle 80% of its filled states, over all its element's atoms, and its marks are the means around their 10% and 90% points. Its count includes its share of the bonds, so a formally empty shell has one too.", "What a shell has below the lowest energy that is counted, as in the 2s bands of N, O and F, is left out, so its count can be short.", "Energies are from the valence-band top, and states are counted down to −12 eV. A shell may have gaps between its marks, so its centre is a mean and needn't be a level. Weight in a distant band can pull a mark far out, and the centre too.", "The shares of the highest filled and the lowest empty state are means over any states that are degenerate with them. Those within 0.3 eV can differ, since a flatter band nearby can outweigh that state.", "The rest of the states lies in shells that aren't named, such as most elements' outer s, or in no orbital, as between the atoms. Most metals' empty p shells aren't projected on, so their neighbours' counts and shares take in part of that weight.", "The d shell of Lu is wide enough to take in part of the neighbours' states, so its weight in the filled states can be too high.", "r²SCAN puts Lu's filled 4f levels too high, so their centre is too shallow.", "These states are calculated without spin–orbit coupling, which would split Br 4p and Lu 4f.", "The remaining notes are on the crystal's structure and ground state.", "The gap in r²SCAN+rVV10 is typically 20 to 30% too narrow, by our tests."], "structure": {"cell": {"a": 7.46, "b": 9.655, "c": 9.679, "alpha": 73.04, "beta": 78.03, "gamma": 77.95}, "sites": [["Lu", "2i", 0.0775, 0.1981, 0.4436], ["Lu", "2i", 0.4024, 0.3065, 0.0508], ["N", "2i", 0.2749, 0.2896, 0.5424], ["N", "2i", 0.3029, 0.7982, 0.0457], ["H", "2i", 0.196, 0.7734, 0.0112], ["H", "2i", 0.252, 0.2639, 0.6544], ["H", "2i", 0.2619, 0.4017, 0.5087], ["H", "2i", 0.2775, 0.7648, 0.1576], ["H", "2i", 0.2849, 0.9104, 0.0195], ["H", "2i", 0.4121, 0.2522, 0.5142], ["Br", "2i", 0.0854, 0.434, 0.2039], ["Br", "2i", 0.0976, 0.9554, 0.6774], ["Br", "2i", 0.2365, 0.673, 0.4304], ["Br", "2i", 0.2192, 0.1824, 0.9245], ["Br", "2i", 0.4078, 0.074, 0.2951], ["Br", "2i", 0.4069, 0.5537, 0.823]], "relaxed_in": "r²SCAN+rVV10", "starting_structure": "a guess, made by putting other elements into another crystal's structure, and relaxing or resizing it with learned potentials"}, "values": {"filled_shells": {"Lu 5d": {"electrons_per_atom": 1.4, "centre_eV": -1.92, "lower_mark_eV": -3.2, "upper_mark_eV": -0.8}, "Lu 4f": {"electrons_per_atom": 14.0, "centre_eV": -3.31, "lower_mark_eV": -3.4, "upper_mark_eV": -3.2}, "N 2p": {"electrons_per_atom": 4.3, "centre_eV": -5.04, "lower_mark_eV": -6.3, "upper_mark_eV": -2.0}, "H 1s": {"electrons_per_atom": 0.4, "centre_eV": -6.29, "lower_mark_eV": -6.3, "upper_mark_eV": -4.9}, "Br 4p": {"electrons_per_atom": 5.4, "centre_eV": -1.34, "lower_mark_eV": -2.7, "upper_mark_eV": -0.4}}, "shares_within_0.3_eV_of_the_valence_band_top_percent": {"Br 4p": 95, "N 2p": 2, "Lu 5d": 1, "Lu 4f": 1, "the rest": 1}, "shares_within_0.3_eV_of_the_conduction_band_bottom_percent": {"Lu 5d": 79, "Br 4p": 11, "H 1s": 2, "the rest": 8}, "shares_of_the_highest_filled_state_percent": {"Br 4p": 94, "N 2p": 3, "Lu 4f": 1, "Lu 5d": 1, "the rest": 1}, "shares_of_the_lowest_empty_state_percent": {"Lu 5d": 79, "Br 4p": 11, "H 1s": 2, "the rest": 8}}, "ground_state": {"method": "r²SCAN+rVV10", "program": "our DFT code", "energy_above_hull_meV_per_atom": 0, "magnetic_order": "none"}, "run_times": {"this_property": ["Our DFT code, r²SCAN+rVV10 single point with density of states (32 atoms, 36 k-points, 288-point k-mesh for the density of states): 1.9 min on 16 vCPUs (Intel Xeon)."]}}